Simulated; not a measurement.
{"formula": "Cs3Cm(PO4)2", "space_group": "P-3m1", "property": "magnetic ground state among collinear orders", "method": {"name": "r²SCAN", "program": "dft", "known_error": "On compounds of Ce, Yb and the actinides in our tests, it told rightly whether a magnet has a net moment or is an antiferromagnet in 29 of 41, and gave moments to 30 of 43 that have no magnetic order."}, "notes": ["The moments are spins alone, and a site's is that within a sphere whose radius is about 0.4 of its atom's shortest bond.", "The values with spin–orbit coupling rest on a further run, with no atom moved and the spins started along c. All the others leave it out.", "Nearly all the compounds of Cm from which the hull is built are copies of like elements' compounds, so a missing competing phase is likelier than usual.", "The gap in r²SCAN is typically 20 to 30% too narrow, by our tests.", "With spin–orbit coupling a gap in r²SCAN is usually too narrow, so it needn't be nearer the real one than the gap without.", "The nearest spins form triangles, whose three spins can't all be opposed. So a non-collinear order, which this search leaves out, may be lower."], "caution": "Some of these results are doubtful; see the notes after them.", "structure": {"cell": {"a": 5.875, "c": 8.607}, "sites": [["Cs", "1a", 0, 0, 0], ["Cs", "2d", "1/3", "2/3", 0.2323], ["Cm", "1b", 0, 0, 0.5], ["P", "2d", "1/3", "2/3", 0.7159], ["O", "2d", "1/3", "2/3", 0.8929], ["O", "6i", 0.1896, 0.8104, 0.6546]], "relaxed_in": "r²SCAN", "starting_structure": "a guess, made by putting other elements into another crystal's structure, with its cell estimated from like compounds, by learned potentials and a fit to DFT's volumes"}, "values": {"magnetic_order": "antiferromagnetic", "kind_of_order_is_decided_in_this_method": false, "net_moment_μB_per_formula_unit": 0.0, "site_moments_μB": {"Cm": [6.42, -6.42]}, "with_spin_orbit": {"sizes_of_spin_moments_μB": {"Cm": 6.25}}, "without_it_on_the_same_k_points": {"sizes_of_spin_moments_μB": {"Cm": 6.42}}, "list_of_orders": [{"order": "the ground state's order (spins opposed in 2/3 of the Cm–Cm pairs at 5.87 Å and all at 8.61 Å)", "energy_meV_per_magnetic_atom": -0.5}, {"order": "spins opposed in 2/3 of the Cm–Cm pairs at 5.87 Å and none at 8.61 Å", "energy_meV_per_magnetic_atom": -0.4}, {"order": "spins opposed in none of the Cm–Cm pairs at 5.87 Å and all at 8.61 Å", "energy_meV_per_magnetic_atom": 0.0}, {"order": "parallel spins", "energy_meV_per_magnetic_atom": 0}]}, "ground_state": {"method": "r²SCAN", "program": "dft", "energy_above_hull_meV_per_atom": 0}, "notes_on_the_results": {"notes": ["By their coarse meshes of k-points, the list's energies can be several meV off.", "The lowest orders that were compared lie within 1 meV per magnetic atom of each other, so in this method the crystal would order only below about 10 K, if at all, unless other pairs of spins couple more strongly.", "The magnetic order is undecided, since the lowest states are too close to rank with confidence. One of them has a net moment of 7.0 μB per formula unit, and the values are for another. Spins are opposed in 2/3 of the Cm–Cm pairs at 5.87 Å. The spins form alternating (011) layers, 4.4 Å apart.", "This is the lowest state found from four collinear starts. The list's distances and energies, per Cm, are from rougher runs with fewer k-points, on the structure relaxed from parallel spins. With the full k-points, and relaxed only where that promised a gain, this state lies 0.4 meV per Cm below parallel spins. Relaxing this order promised next to no gain, so its structure is the one to which the parallel start relaxed. The gap depends on the order: in r²SCAN and on the same k-points, another state, with a net moment of 7.0 μB per formula unit, has a gap that is 0.08 eV narrower."]}}